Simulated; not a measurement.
{"formula": "Tl2GeTe3O12", "space_group": "R-3m", "property": "band gap", "method": {"name": "HSE06, without phonons or spin–orbit coupling, but for the values that name the coupling", "program": "dft", "known_error": "In our tests on 150 semiconductors to which it gave 1 to 4 eV, HSE06 missed the measured gap by 0.3 eV on average, and was up to about 1 eV too narrow in ionic ones."}, "notes": ["HSE06's band edges were sought on its k-mesh, at points where the ground state's bands lie at or near their edges, and where its own levels pointed to a narrower gap. So a place that symmetry doesn't fix is usually taken from those bands, and is only rough.", "The change that spin–orbit coupling makes to the gap is from HSE06 made self-consistent with it.", "Coordinates of k are in the reciprocal axes of the conventional cell."], "values": {"band_gap_eV": 2.69, "gap_type": "indirect", "valence_top_at": "near k = (0.2, 0.2, 1.5)", "conduction_bottom_at": "Γ", "least_direct_gap_eV": 3.11, "least_direct_gap_at": "Γ", "band_gap_with_spin_orbit_eV": 2.69, "least_direct_gap_with_spin_orbit_eV": 3.12}, "structure": {"cell": {"a": 7.155, "c": 16.916}, "sites": [["Tl", "6c", 0, 0, 0.3659], ["Ge", "3a", 0, 0, 0], ["Te", "9d", 0.5, 0, 0.5], ["O", "18h", 0.1285, 0.8715, 0.9406], ["O", "18h", 0.131, 0.869, 0.1947]], "relaxed_in": "r²SCAN", "starting_structure": "a guess, made by putting other elements into another crystal's structure, and relaxing or resizing it with learned potentials"}, "ground_state": {"method": "r²SCAN", "program": "dft", "energy_above_hull_meV_per_atom": 0, "band_gap_eV": 1.81, "band_gap_with_spin_orbit_eV": 1.82, "magnetic_order": "none"}, "run_times": {"this_property": ["HSE06 single point with band energies, 2 runs (18 atoms): 9 s (16 k-points, bands at 2 k-points) and 26 s (50 k-points, bands at 3 k-points) on 16 vCPUs (AMD EPYC).", "HSE06+SOC single point with band energies (18 atoms, 16 k-points, bands at 2 k-points): 2.0 min on 16 vCPUs (AMD EPYC).", "Together these used 42 vCPU-minutes."]}}